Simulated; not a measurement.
{"material": "I-42d CuInTe₂(110) on F-43m LuNiSb(110)", "family": "junctions of semiconductors and insulators", "design": {"substrate": "LuNiSb", "film": "CuInTe2", "fit": 1}, "method": "One abrupt interface between two stoichiometric slabs in vacuum, at 0 K, with the film strained to the substrate. Indices are on the axes of each space group's standard setting. Each crystal was relaxed beforehand in r²SCAN+rVV10 in VASP. The learned potential PET-MAD ranked its faces and endings, and with D3 chose the arrangement, and but for magnetic metals and some other magnets set the film's thinning and inner displacements and each slab's far face, which DFT holds as they are. r²SCAN+rVV10 in our DFT code (PAW, 480 eV, dipole correction) relaxed up to 6 Å on each side of the interface, and the same atoms of each slab alone, for up to three pairs of endings. The values are those of the pair with the highest work of separation less the cost of its two cuts, which is the potential's less what the bare slabs gain in DFT. Band edges are those of the unstrained bulk crystals in HSE06, plus any spin–orbit shift from r²SCAN in VASP, lined up by the atoms' potentials in each slab's middle, and followed to the interface along any field there.", "check_against_measurements": {"summary": "The valence offsets were compared with published measurements on 103 pairs, whatever face was measured, and the conduction offsets on 40, many of them derived from measured gaps. They were 0.91 and 0.93 eV off (root mean square). Half of the valence offsets were within 0.38 eV, but 19 missed by over 1 eV, and the worst by 3.9 eV. Sorted afterwards, those with a face that is said to be made neutral by a partly filled plane, or with a warning of a field, did no better than predicting no change, and those with a gap of over 6 eV were about 1.2 eV off. The work and the dipole are unchecked. About a fifth of the library was added after this comparison: most of its magnets, ordered alloys and semimetals, every crystal of over 24 atoms, and those with Pr, Nd or a noble gas.", "properties": {"valence offset": {"bar": "missed, with a mean error in a change of 0.92 eV, against a bar of 0.35 and 1.76 for predicting no change", "least_change_taken_as_resolved": "0.95 eV"}, "conduction offset": {"bar": "missed, with a mean error in a change of 0.70 eV, against a bar of 0.35 and 1.42 for predicting no change", "least_change_taken_as_resolved": "0.95 eV"}}}, "known_limit": "Where our DFT code holds a lanthanide's 4f shell in the core, it uses pslibrary's PAW files with an added f projector. That projector was set by agreement with VASP, so a repeat in VASP isn't wholly independent. Our DFT code often warns that a k-mesh, which is shifted off Γ, lacks the crystal's symmetry. For 107 bulk crystals with that warning, the HSE06 gaps were within 0.1 eV of VASP's. Its effect on the slabs is untested.", "warnings": ["The 4f electrons of Lu are held in the core, as for a trivalent atom, by pslibrary's PAW files with an added f projector that was set by agreement with VASP.", "Nothing tests how far the two crystals would react in time, or whether this interface could be grown. Other faces, endings or oxygen contents can give very different values."], "caution": "Some of these results are doubtful; see the notes after them.", "substrate": {"formula": "LuNiSb", "space_group": "F-43m", "lattice_lengths_A": [6.199, 6.199, 6.199], "face": "(110)", "cells_in_the_ending": 1, "outer_planes_before_relaxing": "LuNiSb, LuNiSb at 2.2 Å", "on_the_relaxed_bare_face": "each element's outermost atom lies at a depth of 0.0 Å for Sb, 0.1 Å for Lu and 0.3 Å for Ni", "hse06_gap_eV": 0.34, "r2scan_rvv10_gap_without_spin_orbit_coupling_eV": 0.32, "spin_orbit_coupling_included": true, "bare_ionisation_energy_eV": 3.82, "bare_electron_affinity_eV": 3.48}, "film": {"formula": "CuInTe2", "space_group": "I-42d", "lattice_lengths_A": [6.209, 6.209, 12.407], "face": "(110)", "cells_in_the_ending": 1, "outer_planes_before_relaxing": "CuInTe, Te at 0.3 Å, CuInTe at 2.3 Å, Te at 2.5 Å", "on_the_relaxed_bare_face": "each element's outermost atom lies at a depth of 0.0 Å for Te, 0.9 Å for Cu and 0.9 Å for In", "note": "The lattice lengths are the unstrained crystal's, and the bare levels the strained film's.", "hse06_gap_eV": 0.83, "r2scan_rvv10_gap_without_spin_orbit_coupling_eV": 0.46, "spin_orbit_coupling_included": true, "bare_ionisation_energy_eV": 5.0, "bare_electron_affinity_eV": 4.17}, "fit": "1 cell of CuInTe₂(110) on 2 of LuNiSb(110), with [1-11] along [1-1-2], in 54.3 Å² and 110 atoms; the film is strained by −0.1% and −0.2% in the plane and +0.1% along its normal", "values": {"valence_offset_eV": -0.9, "conduction_offset_eV": -0.41, "work_of_separation_J_per_m2": 1.73, "shortest_distance_across_A": 2.59, "interface_dipole_eV": 0.28, "alignment": "a broken gap (type III), with the lower conduction edge in CuInTe₂ and the higher valence edge in LuNiSb"}, "standard_errors": {"valence_offset_eV": 0.2, "conduction_offset_eV": 0.2, "interface_dipole_eV": 0.2}, "definitions": {"valence_offset_eV": "The film's valence edge less the substrate's.", "conduction_offset_eV": "The film's conduction edge less the substrate's.", "work_of_separation_J_per_m2": "The energy to part the interface into two relaxed slabs, with the film still strained.", "shortest_distance_across_A": "The shortest distance between an atom of the substrate and one of the film.", "interface_dipole_eV": "How far joining raises the film's levels against the substrate's, from where a common vacuum level puts them.", "standard_errors": "Rough allowances for tied endings, a field in a slab, charge in r²SCAN's bands or a semimetal's gap on the k-mesh. They aren't statistical, and leave out the method's own error."}, "search": ["the learned potential PET-MAD, with D3's dispersion, relaxed 32 placings, and has a work of separation of 1.77 J/m² for this one", "LuNiSb ends, before relaxing and in one cell of its face, in LuNiSb, LuNiSb at 2.2 Å", "CuInTe₂ ends, before relaxing and in one cell of its face, in CuInTe, Te at 0.3 Å, CuInTe at 2.3 Å, Te at 2.5 Å"], "other_endings": [], "bonding": "shortest distance across 2.59 Å (Cu–Sb, the film's atom first); contacts within 1.17 times their covalent radii and 0.7 Å of both atoms' shortest: Cu–Sb 1.8 per nm² at 2.59 Å, Te–Ni 3.7 per nm² at 2.63–2.65 Å, Cu–Lu 1.8 per nm² at 2.73 Å, In–Sb 1.8 per nm² at 2.81 Å, In–Lu 1.8 per nm² at 3.06 Å, Te–Lu 7.4 per nm² at 3.06–3.20 Å", "structure": {"cell_A": [[4.383, 6.199, 0.0], [-4.383, 6.199, 0.0], [0.0, 0.0, 60.48]], "symbols": "Lu Ni Sb Lu Ni Sb Lu Ni Sb Lu Ni Sb Lu Ni Sb Lu Ni Sb Lu Ni Sb Lu Ni Sb Lu Ni Sb Lu Ni Sb Lu Ni Sb Lu Ni Sb Lu Ni Sb Lu Ni Sb Lu Ni Sb Lu Ni Sb Lu Ni Sb Lu Ni Sb Lu Ni Sb Lu Ni Sb Lu Ni Sb Lu Ni Sb Te Cu In Te Te Cu In Te Te Cu In Te Te Cu In Te Te Cu In Te Te Cu In Te Te Cu In Te Te Cu In Te Te Cu In Te Te Cu In Te Te Cu In Te", "substrate_atoms": 66, "positions_from_the_learned_potential_A": [[0.0, 0.01, 7.1], [2.19, 4.6, 7.24], [-0.0, 3.12, 7.01], [-2.19, 9.29, 9.27], [-0.0, 1.53, 9.3], [-2.19, 6.21, 9.28], [-0.0, 12.39, 11.48], [2.19, 4.65, 11.48], [-0.0, 3.09, 11.48], [2.19, 3.1, 13.67], [0.0, 1.55, 13.67], [-2.19, 6.2, 13.67], [0.0, 6.2, 15.86], [2.19, 4.65, 15.86], [0.0, 3.1, 15.86], [2.19, 3.1, 18.05], [0.0, 1.55, 18.05], [-2.19, 6.2, 18.05], [0.0, 0.0, 20.24], [2.19, 4.65, 20.24], [0.0, 3.1, 20.24], [-2.19, 9.3, 22.43], [-0.0, 1.55, 22.43], [-2.19, 6.2, 22.43], [0.0, 12.39, 24.62], [2.19, 4.65, 24.62], [-0.0, 3.1, 24.61], [2.15, 3.09, 26.81], [-0.0, 1.55, 26.78], [-2.19, 6.2, 26.82], [-0.02, 0.06, 28.97], [2.19, 4.64, 28.97], [0.0, 3.12, 29.07], [0.0, 6.21, 7.1], [-2.19, 4.6, 7.24], [-0.0, 9.32, 7.01], [2.19, 9.29, 9.27], [-0.0, 7.73, 9.3], [2.19, 6.21, 9.28], [-0.0, 6.19, 11.48], [-2.19, 4.65, 11.48], [-0.0, 9.29, 11.48], [-2.19, 3.1, 13.67], [0.0, 7.75, 13.67], [2.19, 6.2, 13.67], [0.0, 12.4, 15.86], [-2.19, 4.65, 15.86], [-0.0, 9.3, 15.86], [-2.19, 3.1, 18.05], [0.0, 7.75, 18.05], [2.19, 6.2, 18.05], [0.0, 6.2, 20.24], [-2.19, 4.65, 20.24], [-0.0, 9.3, 20.24], [2.19, 9.3, 22.43], [0.0, 7.75, 22.43], [2.19, 6.2, 22.43], [-0.0, 6.2, 24.63], [-2.19, 4.65, 24.62], [0.0, 9.3, 24.63], [-2.15, 3.1, 26.81], [0.0, 7.75, 26.81], [2.19, 6.2, 26.8], [0.02, 6.19, 28.99], [-2.19, 4.66, 28.97], [0.0, 9.41, 28.9], [-2.08, 6.18, 53.36], [0.05, 7.34, 52.55], [-0.12, 1.07, 52.54], [2.01, 6.09, 53.47], [-0.12, 9.41, 51.14], [2.28, 4.93, 51.2], [-2.1, 4.66, 51.01], [0.28, 3.22, 50.84], [2.36, 6.27, 48.98], [0.05, 1.6, 48.84], [0.02, 7.82, 48.83], [-2.3, 6.25, 48.68], [-0.1, 3.15, 46.78], [-2.15, 4.7, 46.63], [2.24, 4.7, 46.63], [0.19, 9.34, 46.48], [-2.0, 6.24, 44.59], [0.04, 7.79, 44.43], [0.04, 1.6, 44.44], [2.09, 6.25, 44.28], [-0.1, 9.35, 42.39], [2.23, 4.7, 42.24], [-2.14, 4.7, 42.23], [0.19, 3.14, 42.08], [2.38, 6.24, 40.19], [0.04, 1.6, 40.03], [0.04, 7.8, 40.04], [-2.3, 6.25, 39.89], [-0.1, 3.15, 37.99], [-2.15, 4.7, 37.84], [2.24, 4.7, 37.84], [0.19, 9.34, 37.69], [-1.99, 6.24, 35.79], [0.06, 7.75, 35.7], [0.04, 1.58, 35.67], [2.09, 6.22, 35.46], [-0.13, 9.4, 33.73], [2.19, 4.69, 33.4], [-2.12, 4.65, 33.5], [0.19, 3.08, 33.27], [2.3, 6.01, 31.19], [-0.08, 1.62, 31.21], [0.16, 8.04, 31.37], [-2.25, 6.17, 31.11]], "relaxed_positions_A": [[0.0, 0.01, 7.1], [2.19, 4.6, 7.24], [-0.0, 3.12, 7.01], [-2.19, 9.29, 9.27], [-0.0, 1.53, 9.3], [-2.19, 6.21, 9.28], [-0.0, 12.39, 11.48], [2.19, 4.65, 11.48], [-0.0, 3.09, 11.48], [2.19, 3.1, 13.67], [0.0, 1.55, 13.67], [-2.19, 6.2, 13.67], [0.0, 6.2, 15.86], [2.19, 4.65, 15.86], [0.0, 3.1, 15.86], [2.19, 3.1, 18.05], [0.0, 1.55, 18.05], [-2.19, 6.2, 18.05], [0.0, 0.0, 20.24], [2.19, 4.65, 20.24], [0.0, 3.1, 20.24], [-2.19, 9.3, 22.43], [0.0, 1.55, 22.43], [-2.19, 6.2, 22.43], [0.0, 12.4, 24.61], [2.19, 4.66, 24.61], [-0.0, 3.1, 24.6], [2.15, 3.1, 26.81], [-0.0, 1.55, 26.78], [-2.19, 6.2, 26.8], [-0.02, 0.06, 28.95], [2.2, 4.67, 28.92], [0.0, 3.12, 29.05], [0.0, 6.21, 7.1], [-2.19, 4.6, 7.24], [-0.0, 9.32, 7.01], [2.19, 9.29, 9.27], [-0.0, 7.73, 9.3], [2.19, 6.21, 9.28], [-0.0, 6.19, 11.48], [-2.19, 4.65, 11.48], [-0.0, 9.29, 11.48], [-2.19, 3.1, 13.67], [0.0, 7.75, 13.67], [2.19, 6.2, 13.67], [0.0, 12.4, 15.86], [-2.19, 4.65, 15.86], [0.0, 9.3, 15.86], [-2.19, 3.1, 18.05], [0.0, 7.75, 18.05], [2.19, 6.2, 18.05], [0.0, 6.2, 20.24], [-2.19, 4.65, 20.24], [0.0, 9.3, 20.24], [2.19, 9.3, 22.43], [0.0, 7.75, 22.43], [2.19, 6.2, 22.43], [-0.0, 6.2, 24.62], [-2.19, 4.66, 24.62], [0.0, 9.3, 24.63], [-2.15, 3.11, 26.82], [0.0, 7.75, 26.82], [2.19, 6.2, 26.78], [0.02, 6.16, 28.95], [-2.2, 4.69, 28.94], [-0.0, 9.4, 28.91], [-2.08, 6.14, 53.37], [0.04, 7.3, 52.56], [-0.13, 1.04, 52.55], [2.01, 6.05, 53.48], [-0.13, 9.38, 51.14], [2.27, 4.89, 51.21], [-2.1, 4.63, 51.01], [0.27, 3.18, 50.84], [2.36, 6.23, 48.99], [0.04, 1.57, 48.85], [0.02, 7.79, 48.84], [-2.3, 6.21, 48.69], [-0.11, 3.12, 46.79], [-2.16, 4.66, 46.64], [2.23, 4.67, 46.64], [0.19, 9.3, 46.49], [-2.01, 6.21, 44.59], [0.04, 7.76, 44.44], [0.04, 1.57, 44.45], [2.08, 6.21, 44.29], [-0.11, 9.32, 42.4], [2.23, 4.66, 42.25], [-2.15, 4.67, 42.24], [0.19, 3.11, 42.09], [2.38, 6.21, 40.2], [0.04, 1.56, 40.04], [0.04, 7.77, 40.05], [-2.3, 6.21, 39.9], [-0.11, 3.12, 38.0], [-2.16, 4.66, 37.85], [2.23, 4.67, 37.85], [0.19, 9.3, 37.7], [-2.01, 6.22, 35.82], [0.05, 7.73, 35.7], [0.03, 1.58, 35.64], [2.08, 6.19, 35.48], [-0.12, 9.36, 33.73], [2.19, 4.67, 33.4], [-2.13, 4.66, 33.48], [0.18, 3.07, 33.27], [2.3, 6.01, 31.2], [-0.1, 1.64, 31.17], [0.19, 8.04, 31.36], [-2.24, 6.18, 31.11]], "largest_force_eV_per_A": 0.012}, "notes_on_the_results": {"warnings": ["In r²SCAN's narrower gaps the two crystals' bands overlap, so charge that passes between them may make the offsets too small."]}, "run_times": ["structure search with the learned potential PET-MAD and D3 (110 atoms): 188 s on 16 vCPUs (AMD EPYC).", "r²SCAN+rVV10 potentials and edges of a bulk crystal in our DFT code (3 atoms): 5 s on 16 vCPUs (AMD EPYC).", "HSE06 band edges of a bulk crystal in our DFT code (3 atoms): 75 s on 16 vCPUs (AMD EPYC).", "r²SCAN+rVV10 potentials and edges of a bulk crystal in our DFT code (8 atoms): 7 s on 16 vCPUs (AMD EPYC).", "HSE06 band edges of a bulk crystal in our DFT code (8 atoms): 14 s on 16 vCPUs (AMD EPYC).", "r²SCAN+rVV10 relaxation of a slab in our DFT code, 2 runs (66 to 110 atoms): 497 to 1,766 s each on 16 vCPUs (AMD EPYC, Intel Xeon).", "r²SCAN+rVV10 single point of a slab in our DFT code, 2 runs (66 to 110 atoms): 657 to 4,644 s each on 16 vCPUs (Intel Xeon).", "r²SCAN+rVV10 relaxation of a slab in our DFT code (44 atoms): 71 s on 16 vCPUs (Intel Xeon).", "r²SCAN+rVV10 single point of a slab in our DFT code (44 atoms): 88 s on 16 vCPUs (Intel Xeon)."]}